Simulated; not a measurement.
{"series": "Adsorption of H2 on bare oxides", "what_changes": "the oxide", "about": "These values are gathered from the members' own records, and the series may have further members that aren't given here. A pair of members is compared in the methods that have both. The methods disagree on it if two put it in opposite orders, each by more than any stated margin, and it's otherwise too close to tell if one is within that margin. Signs are counted likewise. A percentage is null where the mean size is within the margin. Agreement between methods doesn't show that they're right.", "quantities": [{"quantity": "adsorption energy, in eV", "methods_and_checks": ["Plane-wave PAW DFT, with one adsorbate in a periodic slab's cell. A learned potential proposed the poses, r²SCAN+rVV10 relaxed the best, and the other functionals took its lowest structure, which they relaxed again on metals and left as it was elsewhere, so another form may be lower in them. Each value is for the lowest structure found in which the adsorbate stays whole, counted from the clean slab and the free adsorbate, and is negative for binding. A member that reacted in every start, or in effect in its lowest structure, is missing. Reactions weren't searched for and no barrier was calculated, so a member with no remark on a lower product may be only metastable too. Members can also differ in their cell, as each one's coverage shows, and unlike surfaces in their slab's thickness and in how fully they're ended."], "members": [{"member": "bare MgO(100)", "note": "0.7 per nm²; no bond to the surface", "r²SCAN+rVV10": -0.08, "rev-vdW-DF2": -0.05, "RPBE-D3": -0.11, "HSE06-D3": -0.12, "ωB97M-V": -0.09}, {"member": "bare α-Al₂O₃(0001)", "note": "0.7 per nm²; H partly bonded to the surface's Al at 2.10 Å", "r²SCAN+rVV10": -0.23, "rev-vdW-DF2": -0.18, "RPBE-D3": -0.16, "HSE06-D3": -0.24, "ωB97M-V": -0.21}, {"member": "bare α-quartz SiO₂(0001), closed by siloxane bridges", "note": "0.7 per nm²; no bond to the surface; its class is unchecked against measurements", "r²SCAN+rVV10": -0.04, "rev-vdW-DF2": -0.06, "RPBE-D3": -0.08, "HSE06-D3": -0.07, "ωB97M-V": -0.06}, {"member": "bare anatase TiO₂(101)", "note": "0.9 per nm²; H partly bonded to the surface's Ti at 2.49 Å", "r²SCAN+rVV10": -0.16, "rev-vdW-DF2": -0.12, "RPBE-D3": -0.14, "HSE06-D3": -0.17, "ωB97M-V": -0.17}, {"member": "bare Cu₂O(111)", "note": "0.8 per nm²; H bonded to the surface's Cu at 1.63 Å; counted from a metastable form of the clean slab; its own record has a doubt", "r²SCAN+rVV10": -0.43, "rev-vdW-DF2": -0.34, "RPBE-D3": -0.3, "HSE06-D3": -0.44, "ωB97M-V": -0.47}, {"member": "bare wurtzite ZnO(10-10)", "note": "0.7 per nm²; H partly bonded to the surface's Zn at 2.16 Å", "r²SCAN+rVV10": -0.21, "rev-vdW-DF2": -0.15, "RPBE-D3": -0.19, "HSE06-D3": -0.2, "ωB97M-V": -0.2}, {"member": "bare β-Ga₂O₃(010)", "note": "0.7 per nm²; H partly bonded to the surface's Ga at 2.15 Å; counted from a metastable form of the clean slab; the search also met a lower product of a reaction, at -1.06 eV in r²SCAN+rVV10", "r²SCAN+rVV10": -0.26, "rev-vdW-DF2": -0.17, "RPBE-D3": -0.15, "HSE06-D3": -0.26, "ωB97M-V": -0.25}, {"member": "bare bixbyite Y₂O₃(111)", "note": "0.5 per nm²; H partly bonded to the surface's Y at 2.60 Å", "r²SCAN+rVV10": -0.17, "rev-vdW-DF2": -0.14, "RPBE-D3": -0.15, "HSE06-D3": -0.19, "ωB97M-V": -0.18}, {"member": "bare monoclinic ZrO₂(-111)", "note": "0.8 per nm²; H partly bonded to the surface's Zr at 2.53 Å", "r²SCAN+rVV10": -0.19, "rev-vdW-DF2": -0.15, "RPBE-D3": -0.12, "HSE06-D3": -0.2, "ωB97M-V": -0.2}, {"member": "bare bixbyite In₂O₃(111)", "note": "0.6 per nm²; no bond to the surface", "r²SCAN+rVV10": -0.14, "rev-vdW-DF2": -0.1, "RPBE-D3": -0.12, "HSE06-D3": -0.14, "ωB97M-V": -0.15}, {"member": "bare rutile SnO₂(110)", "note": "0.8 per nm²; no bond to the surface; the search also met a lower product of a reaction, at -1.33 eV in r²SCAN+rVV10", "r²SCAN+rVV10": -0.24, "rev-vdW-DF2": -0.17, "RPBE-D3": -0.13, "HSE06-D3": -0.24, "ωB97M-V": -0.26}, {"member": "bare hexagonal La₂O₃(0001)", "note": "0.8 per nm²; H partly bonded to the surface's La at 2.85 Å", "r²SCAN+rVV10": -0.1, "rev-vdW-DF2": -0.08, "RPBE-D3": -0.08, "HSE06-D3": -0.13, "ωB97M-V": -0.11}, {"member": "bare monoclinic HfO₂(-111)", "note": "0.8 per nm²; H partly bonded to the surface's Hf at 2.48 Å", "r²SCAN+rVV10": -0.21, "rev-vdW-DF2": -0.15, "RPBE-D3": -0.12, "HSE06-D3": -0.21, "ωB97M-V": -0.21}], "agreement": {"margin": 0.05, "all methods": {"on_each_member's_sign": {"agree": 11, "disagree": 0, "too_close_to_tell": 2}, "on_each_pair's_order": {"agree": 22, "disagree": 1, "too_close_to_tell": 55}}, "rev-vdW-DF2 against r²SCAN+rVV10": {"on_each_member's_sign": {"agree": 11, "disagree": 0, "too_close_to_tell": 2}, "on_each_pair's_order": {"agree": 39, "disagree": 0, "too_close_to_tell": 39}, "mean_difference": 0.0462, "mean_absolute_difference_as_percent_of_the_mean_size": 26.0, "mean_absolute_difference_in_changes_between_members_as_percent_of_their_mean_size": 31.1}, "RPBE-D3 against r²SCAN+rVV10": {"on_each_member's_sign": {"agree": 12, "disagree": 0, "too_close_to_tell": 1}, "on_each_pair's_order": {"agree": 24, "disagree": 0, "too_close_to_tell": 54}, "mean_difference": 0.0469, "mean_absolute_difference_as_percent_of_the_mean_size": 30.5, "mean_absolute_difference_in_changes_between_members_as_percent_of_their_mean_size": 58.0}, "HSE06-D3 against r²SCAN+rVV10": {"on_each_member's_sign": {"agree": 12, "disagree": 0, "too_close_to_tell": 1}, "on_each_pair's_order": {"agree": 46, "disagree": 0, "too_close_to_tell": 32}, "mean_difference": -0.0115, "mean_absolute_difference_as_percent_of_the_mean_size": 6.9, "mean_absolute_difference_in_changes_between_members_as_percent_of_their_mean_size": 15.4}, "ωB97M-V against r²SCAN+rVV10": {"on_each_member's_sign": {"agree": 12, "disagree": 0, "too_close_to_tell": 1}, "on_each_pair's_order": {"agree": 46, "disagree": 0, "too_close_to_tell": 32}, "mean_difference": -0.00769, "mean_absolute_difference_as_percent_of_the_mean_size": 7.3, "mean_absolute_difference_in_changes_between_members_as_percent_of_their_mean_size": 15.7}}}]}